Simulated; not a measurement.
{"formula": "Ti5Ga2As", "space_group": "Amm2", "property": "Bader charges", "method": {"name": "r²SCAN, with Bader's analysis of the density", "program": "our DFT code", "known_error": "In our tests on over 100 crystals, our DFT code's and VASP's mean charges of an element differed by 0.01 e in the median, and by about 0.3 e at most, in perchlorates, where our DFT code's match a calculation with all the electrons."}, "notes": ["Sites are numbered by element in the order of the structure's list, and are given only where an element's atoms differ by 0.05 e or more.", "A Bader charge is not an oxidation state: in a salt it's usually smaller, and in an alloy it also counts how the atoms share the space.", "Our own script averages the atoms' charges, and gives any maximum of the density on a bond between two like atoms of a non-metal or metalloid to those atoms.", "Electrons between the atoms, as in an electride, count as an atom's unless the density has a maximum there."], "structure": {"cell": {"a": 5.213, "b": 13.081, "c": 7.558}, "sites": [["Ti", "2a", 0, 0, 0], ["Ti", "2b", 0.5, 0, 0.485], ["Ti", "4d", 0, 0.1239, 0.3672], ["Ti", "4e", 0.5, 0.1227, 0.1184], ["Ti", "8f", 0.2493, 0.1681, 0.7402], ["Ga", "2a", 0, 0, 0.6366], ["Ga", "2b", 0.5, 0, 0.8484], ["Ga", "4d", 0, 0.1934, 0.0467], ["As", "4e", 0.5, 0.194, 0.4359]], "relaxed_in": "r²SCAN", "starting_structure": "a guess, made by putting other elements into another crystal's structure, and relaxing or resizing it with learned potentials"}, "values": {"mean_charges_e": {"Ti": 1.06, "Ga": -1.73, "As": -1.86}, "charges_of_unlike_sites_e": {"Ti1": 1.14, "Ti2": 1.04, "Ti3": 1.08, "Ti4": 1.06, "Ti5": 1.04}, "mean_basin_volumes_Å3": {"Ti": 12.3, "Ga": 22.0, "As": 23.2}}, "ground_state": {"method": "r²SCAN", "program": "our DFT code", "energy_above_hull_meV_per_atom": 0, "magnetic_order": "none"}, "run_times": {"this_property": ["Our DFT code, r²SCAN single point with Bader charges (16 atoms, 360 k-points): 28 s on 16 vCPUs (AMD EPYC)."]}}